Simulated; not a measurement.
{"material": "amorphous Si₅₃Mg₃₃Al₁₄ oxide", "family": "silicate, aluminate and oxynitride glasses", "design": {"Al": 14, "Mg": 33, "Sr": 0, "La": 0, "Y": 0, "Sc": 0, "Ta": 0, "Ti": 0, "nitrogen": 0}, "nominal_atomic_percent": {"Si": 20.39, "Mg": 12.69, "Al": 5.38, "O": 61.54}, "method": "One small cell of this glass, which a learned potential quenched from the melt. r²SCAN in the DFT code relaxed the atoms without spin, in a cell whose volume the potential had set, and HSE06 was run on the result. A gap lies between a cell's highest filled and lowest empty levels at Γ, so tail and defect states count. The formation energy is from the elements' crystals and O₂ and N₂ molecules, with no correction. The quench is many orders of magnitude faster than any real melt's, and the glass has no hydrogen or pores, so a deposited film may be denser or lighter. This composition may crystallise or unmix when it is really melted.", "check_against_measurements": "None of these values has been checked against measurements.", "atoms_in_the_cell": {"Al": 4, "Mg": 10, "O": 48, "Si": 16}, "shows_crystalline_order": false, "formation_energy_ev_per_atom": -2.908, "r2scan_gap_ev": 4.125, "hse06_gap_ev": 5.237, "relaxation": {"converged": true, "steps": 5, "energy_change_ev": -0.086, "largest_force_left_ev_per_angstrom": 0.022}, "structure_from_the_learned_potential": {"cubic_cell_side_angstrom": 10.097, "positions_angstrom": {"Al": [[8.339, 7.151, 6.685], [9.538, 4.922, 7.953], [0.411, 4.914, 5.015], [3.895, 1.727, 6.746]], "Mg": [[1.306, 8.212, 0.279], [4.954, 6.415, 2.637], [4.342, 3.363, 3.051], [6.493, 5.094, 5.097], [1.638, 6.837, 7.048], [1.791, 7.629, 3.84], [1.857, 4.753, 0.37], [9.373, 2.287, 5.306], [8.664, 9.743, 5.909], [5.475, 0.469, 3.032]], "O": [[9.0, 3.849, 9.198], [3.853, 6.173, 6.871], [3.691, 0.753, 2.532], [7.288, 8.429, 10.095], [7.6, 3.542, 5.305], [5.534, 2.022, 6.308], [1.533, 8.342, 5.72], [8.659, 5.014, 1.608], [5.411, 7.004, 8.739], [5.092, 4.632, 1.625], [2.225, 0.188, 0.297], [8.231, 8.025, 5.056], [0.163, 3.563, 6.635], [1.619, 9.83, 7.863], [6.13, 0.392, 1.11], [8.273, 8.763, 7.558], [0.795, 6.348, 1.003], [6.778, 6.184, 6.706], [3.613, 6.852, 4.111], [2.882, 3.192, 6.803], [0.346, 3.38, 3.982], [1.162, 1.308, 2.535], [3.867, 4.922, 9.438], [4.595, 4.595, 4.714], [7.896, 2.474, 1.037], [0.256, 0.585, 5.765], [1.993, 5.425, 5.522], [6.66, 6.44, 3.69], [5.549, 2.606, 10.018], [5.818, 2.219, 3.713], [8.365, 6.315, 8.464], [2.983, 0.574, 5.75], [6.445, 4.792, 9.252], [1.432, 2.223, 8.773], [1.808, 8.813, 2.285], [2.529, 3.705, 2.331], [9.722, 6.002, 6.401], [1.255, 4.842, 8.404], [8.8, 7.489, 2.437], [0.371, 3.364, 1.198], [0.338, 6.009, 3.582], [3.795, 1.086, 8.385], [2.589, 7.205, 8.874], [6.851, 8.973, 2.854], [5.066, 7.884, 1.376], [7.755, 1.063, 5.111], [7.62, 0.727, 9.144], [9.794, 9.133, 9.742]], "Si": [[8.932, 3.684, 0.681], [6.728, 6.097, 8.367], [6.813, 1.587, 0.186], [9.713, 6.179, 2.106], [3.917, 6.375, 8.523], [8.349, 9.298, 9.153], [3.573, 5.711, 5.282], [7.649, 7.692, 3.561], [2.306, 0.81, 8.884], [6.318, 8.821, 1.209], [1.143, 2.923, 2.604], [1.526, 3.383, 7.614], [6.617, 2.227, 5.142], [1.629, 9.913, 6.203], [2.292, 0.237, 1.988], [5.235, 4.212, 0.076]]}}, "structure_relaxed_by_dft": {"cubic_cell_side_angstrom": 10.097, "positions_angstrom": {"Al": [[8.332, 7.159, 6.682], [9.543, 4.921, 7.963], [0.402, 4.916, 5.013], [3.914, 1.726, 6.762]], "Mg": [[1.324, 8.238, 0.311], [4.95, 6.399, 2.626], [4.322, 3.297, 3.034], [6.466, 5.094, 5.076], [1.663, 6.856, 7.038], [1.807, 7.657, 3.861], [1.842, 4.753, 0.378], [9.388, 2.274, 5.3], [8.687, 9.756, 5.899], [5.467, 0.481, 3.026]], "O": [[8.988, 3.855, 9.211], [3.834, 6.158, 6.855], [3.689, 0.854, 2.521], [7.302, 8.423, 0.003], [7.593, 3.559, 5.287], [5.544, 2.056, 6.314], [1.527, 8.355, 5.726], [8.638, 5.015, 1.61], [5.413, 6.98, 8.717], [5.095, 4.601, 1.621], [2.212, 0.212, 0.308], [8.241, 8.022, 5.043], [0.147, 3.577, 6.648], [1.635, 9.825, 7.873], [6.113, 0.374, 1.093], [8.289, 8.768, 7.553], [0.792, 6.359, 1.028], [6.792, 6.157, 6.7], [3.605, 6.836, 4.097], [2.871, 3.181, 6.799], [0.348, 3.387, 3.984], [1.164, 1.325, 2.561], [3.882, 4.903, 9.43], [4.584, 4.575, 4.702], [7.877, 2.473, 1.047], [0.279, 0.6, 5.782], [1.98, 5.427, 5.501], [6.651, 6.443, 3.679], [5.556, 2.585, 10.004], [5.83, 2.213, 3.716], [8.362, 6.319, 8.464], [3.001, 0.575, 5.761], [6.461, 4.773, 9.257], [1.417, 2.222, 8.763], [1.863, 8.843, 2.301], [2.511, 3.73, 2.317], [9.722, 6.016, 6.419], [1.256, 4.834, 8.42], [8.777, 7.497, 2.403], [0.356, 3.368, 1.196], [0.292, 6.019, 3.596], [3.787, 1.112, 8.404], [2.604, 7.189, 8.88], [6.827, 8.972, 2.857], [5.053, 7.878, 1.374], [7.758, 1.071, 5.122], [7.665, 0.717, 9.165], [9.808, 9.071, 9.738]], "Si": [[8.913, 3.678, 0.689], [6.733, 6.076, 8.362], [6.817, 1.565, 0.181], [9.691, 6.178, 2.111], [3.922, 6.356, 8.505], [8.371, 9.278, 9.159], [3.559, 5.688, 5.259], [7.642, 7.698, 3.551], [2.302, 0.816, 8.892], [6.306, 8.809, 1.199], [1.133, 2.938, 2.6], [1.526, 3.38, 7.612], [6.628, 2.235, 5.142], [1.648, 9.922, 6.219], [2.303, 0.278, 1.989], [5.25, 4.189, 0.073]]}}, "run_times": ["a learned potential's quench at 7 K/ps in LAMMPS, 4 melts to a run, 4 runs (398 to 403 atoms): 2,911 to 3,661 s each on 4 vCPUs (Intel Xeon).", "a learned potential's quench of 6 small cells in LAMMPS (78 atoms): 218 s on 4 vCPUs (AMD EPYC).", "r²SCAN relaxation, 6 runs (78 atoms): 12 to 69 s each on 16 vCPUs (AMD EPYC, Intel Xeon).", "r²SCAN single point, 6 runs (78 atoms): 5 to 8 s each on 16 vCPUs (AMD EPYC).", "HSE06 single point, 6 runs (78 atoms): 12 to 34 s each on 16 vCPUs (AMD EPYC, Intel Xeon)."]}